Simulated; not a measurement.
{"reaction": "Si(CH3)3(N(CH3)2) + SiH(OSiH3)3 → SiH(CH3)3 + Si(OSiH3)3(N(CH3)2)", "site": "SiH(OSiH3)3 stands for a hydride. The surface is silica.", "what": "Exchange. It breaks Si–N and Si–H, and makes Si–H and Si–N.", "about": "In area-selective deposition, unwanted growth often starts at a few sites or flaws of the surface that should stay bare. This is one first reaction at such a site, of a precursor, a fragment of one, an inhibitor, a co-reactant or a by-product. The second reactant is a small molecule that stands for one site of a surface, and its other groups only cap the bonds that would go on into the solid. It's free in the gas, so it lacks the solid's stiffness, crowding and neighbouring sites, and a cap that bends round and binds can set a value or a trend. Each molecule is taken as a monomer, though some dimerise, as many of Al's do. The entropies and rates are those of two free molecules, so they don't give a chance of sticking to a surface. The reaction was listed by rule, so the same pair may react faster in another way, and its molecules may never have been made. A complex may be held by a cap, and needn't be the lowest. Formulas show which atoms were joined at the start, and no multiple bonds.", "method": {"program": "PySCF 2.15.1, in Gaussian basis sets with density fitting. Elements beyond Kr have scalar-relativistic core potentials, and lighter ones no relativity.", "search": "The learned potential OrbMol-v2 searched each molecule's shapes, conformers and spins. It sought the path from random guesses with the bonds half made, and by drawing the free molecules together, and followed each saddle down on both sides. Isomers of one complex are taken to interconvert freely.", "structures": "The lowest few forms of each molecule and the lowest path's saddles were relaxed in ωB97X-D3(BJ), in def2-TZVP with def2-SVP on C and H. So were that path's intermediates, and the reactants' complex and the deepest one where the potential binds them by over 34 kJ/mol, in one whole spin. That functional also gave the harmonic vibrations (by finite differences), the dipoles, the Mayer bond orders and the Hirshfeld charges, whose free atoms are spherical, spin-restricted Hartree–Fock ones.", "energies": "Single points on those structures in def2-TZVPD, with no counterpoise correction. ωB97M-V is the main method, and each molecule has the spin that is lowest in it. Open shells are unrestricted, and so is a singlet saddle, pair's complex or molecule with a partly filled d shell, where ωB97X-D3(BJ) finds that lower. Those states were tested for stability only in that functional, from which the others start. The d⁰ molecules of Cr, Ru and Os were tested too, unless a doubt says otherwise, but are taken as open shells only where all four functionals prefer that by 8 kJ/mol or more, since exact exchange favours it. Other singlet molecules are restricted and untested. r²SCAN has no exact exchange, and usually puts barriers too low. Spin–orbit coupling is left out, but for the levels of free O, OH and halogen atoms, which are from separate first-order PBE0 runs in our DFT code.", "thermal_terms": "Ideal gases at 1 bar, of rigid rotors with unscaled harmonic vibrations, each in one conformer. The entropy of modes under about 100 cm⁻¹ is damped by Grimme's formula. All the methods share these terms.", "rates": "Transition-state theory from the free reactants over each saddle, with Eckart's tunnelling. That is in series with their meeting, as hard spheres 5 Å across, and with the products' parting, by detailed balance with such a meeting (or for a single product, with its falling apart at kT/h). They're forward rates, in the limit of high pressure, with any complex in a steady state. An error of 10 kJ/mol changes one eightfold at 300 °C. The shared entropies' error can be tenfold too, and isn't in the spread."}, "known_errors": ["Against measurements on small molecules, ωB97M-V missed three of our five marks. Its reaction enthalpies are off by 7 kJ/mol on average (8%) in 27 cases with no transition metal, which passed, and by 20 (24%) in 14 with one, which missed. Its 16 rates of abstraction are off threefold on average, which passed. Its 12 other rates are off twentyfold, and their changes between like cases by 106%, which missed. The worst are its only two of transition metals: Ti(NMe2)4 with NH3 is ten million times too slow, for no known reason, and Fe(CO)4 with H2, which changes spin, 20,000 times too fast. Its 20 activation energies are off by 7 kJ/mol (42%), which missed. In that order CCSD(T), which lacks that Ti case, is off by 6%, 16%, elevenfold, eightfold and 21%. Four more cases have no calculated rate. Nearly all the rates are of silanes and germanes, and none is of Mo, W, Ru, Rh or Ir, nor of an exchange between centres, a silylation, an addition to an oxo or a transfer of O.", "In 47 random cases with a rate, most of them small, a separate search from other random starts gave one over ten times higher in 1 (2%), by 300,000 times, and over ten times lower in 2.", "DFT refines only the potential's lowest saddle for a stage, unless that fails. ", "No site's model was checked against a measurement on a surface. So a small difference between two sites may be chance."], "molecules": {"Si(CH3)3(N(CH3)2)": {"spin": "singlet", "reacting_bonds": ["Si–N 1.74 Å, order 1.07"], "charges_e": ["Si +0.41"], "dipole_D": 0.31, "symmetry_number": 1}, "SiH(OSiH3)3": {"spin": "singlet", "reacting_bonds": ["Si–H 1.47 Å, order 0.97"], "charges_e": ["Si +0.56"], "dipole_D": 0.9, "symmetry_number": 3}, "SiH(CH3)3": {"spin": "singlet", "reacting_bonds": ["Si–H 1.49 Å, order 0.94"], "charges_e": ["Si +0.36"], "dipole_D": 0.64, "symmetry_number": 3}, "Si(OSiH3)3(N(CH3)2)": {"spin": "singlet", "reacting_bonds": ["Si–N 1.69 Å, order 1.21"], "charges_e": ["Si +0.57"], "dipole_D": 1.27, "symmetry_number": 1}}, "reaction_enthalpy_at_298_K_kJ_mol": {"ωB97M-V": -19.9, "PW6B95-D3(BJ)": -19.8, "PBE0-D3(BJ)": -21.6, "r²SCAN-D4": -22.6, "range": "2.8 kJ/mol, 13% of their mean size", "signs": "agree"}, "of_which_zero_point_kJ_mol": -0.7, "reaction_entropy_at_298_K_J_mol_K": 0.2, "ωB97M-V_reaction_free_energy_at_1_bar_kJ_mol": {"100 °C": -19.8, "200 °C": -19.6, "300 °C": -19.4, "400 °C": -19.2}, "paths": [{"whole_spin": "singlet", "tries": 224, "path": "The lowest found. A lower one may exist.", "stages": [{"imaginary_mode_cm-1": "170i", "enthalpy_over_the_free_reactants_at_298_K_kJ_mol": {"ωB97M-V": 93.9, "PW6B95-D3(BJ)": 88.6, "PBE0-D3(BJ)": 86.6, "r²SCAN-D4": 89.3, "range": "7.3 kJ/mol, 8% of their mean size", "signs": "agree"}, "of_which_zero_point_kJ_mol": 11.0, "entropy_at_298_K_J_mol_K": -239.9, "parting": ["Si–N 2.06 Å, order 0.56", "Si–H 1.77 Å, order 0.34"], "forming": ["Si–H 1.66 Å, order 0.55", "Si–N 1.82 Å, order 0.86"], "other_bonds_between_the_two": ["Si–Si 2.85 Å, order 0.13"], "charge_on_the_first_reactants_atoms_e": 0.16, "structure_Å": "C 0.00 0.00 0.00; H -0.86 0.55 0.40; H 0.27 -0.80 0.70; H 0.86 0.68 -0.09; N -0.35 -0.58 -1.31; C -0.47 0.49 -2.32; H 0.51 0.96 -2.51; H -0.84 0.06 -3.27; H -1.18 1.25 -1.98; Si -1.99 -1.81 -1.46; C -3.10 -2.75 -2.68; H -3.12 -2.23 -3.66; H -2.73 -3.77 -2.85; H -4.14 -2.80 -2.32; C -1.87 -2.84 0.10; H -2.88 -2.96 0.50; H -1.46 -3.83 -0.12; H -1.25 -2.39 0.90; C -3.16 -0.35 -1.13; H -3.39 0.20 -2.05; H -2.82 0.38 -0.38; H -4.11 -0.78 -0.77; Si 2.14 -3.53 0.10; H 2.14 -2.56 1.22; H 3.49 -3.56 -0.52; H 1.82 -4.88 0.63; O 0.97 -3.16 -1.00; Si 0.83 -1.82 -1.93; H -0.76 -2.47 -2.37; O 2.23 -1.01 -1.49; Si 3.57 -0.67 -2.36; H 3.28 0.34 -3.42; H 4.15 -1.88 -3.00; H 4.58 -0.10 -1.43; O 1.12 -1.92 -3.54; Si 0.26 -2.60 -4.77; H -0.18 -3.98 -4.44; H 1.15 -2.63 -5.96; H -0.94 -1.77 -5.08"}]}], "rates": {"°C": [100, 200, 300, 400], "log10_rate_constant_cm3_per_molecule_and_s": {"ωB97M-V": [-32.0, -28.9, -26.9, -25.4], "PW6B95-D3(BJ)": [-31.3, -28.4, -26.4, -25.0], "PBE0-D3(BJ)": [-31.0, -28.1, -26.2, -24.9], "r²SCAN-D4": [-31.4, -28.4, -26.5, -25.1], "range": [1.0, 0.8, 0.7, 0.5]}, "ωB97M-V_log10_chance_per_collision": [-22.4, -19.4, -17.4, -16.0], "ωB97M-V_limited_at_300_°C_by": "a saddle", "ωB97M-V_tunnelling_factor_at_the_highest_saddle": [1.0, 1.0, 1.0, 1.0]}, "run_times": ["search over shapes, conformers and spins, with the learned potential OrbMol-v2, 3 runs (14 to 22 atoms): 17 to 74 s each on 4 vCPUs (AMD EPYC, Intel Xeon).", "ωB97X-D3(BJ) relaxations and vibrations, and single points in four functionals, in PySCF, 2 runs (17 to 22 atoms): 660 to 1,118 s each on 8 vCPUs (AMD EPYC).", "ωB97X-D3(BJ) relaxations and vibrations, and single points in four functionals, in PySCF (14 atoms): 213 s on 4 vCPUs (AMD EPYC).", "search over shapes, conformers and spins, with the learned potential OrbMol-v2 (25 atoms): 79 s on 16 vCPUs (Intel Xeon).", "ωB97X-D3(BJ) relaxations and vibrations, and single points in four functionals, in PySCF (25 atoms): 3,563 s on 16 vCPUs (AMD EPYC).", "search for a reaction's path, with the learned potential OrbMol-v2, 2 runs (39 atoms): 1,886 to 2,137 s each on 16 vCPUs (AMD EPYC).", "ωB97X-D3(BJ) saddle search and vibrations, and single points in four functionals, in PySCF (39 atoms): 7,208 s on 32 vCPUs (AMD EPYC)."]}